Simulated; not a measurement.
{"property": "binding of a point defect to a dislocation", "host": "Pt", "host_structure": "fcc", "dislocation": "1/2⟨110⟩ 60° dislocation", "burgers_vector": "1/2⟨110⟩, 2.77 Å long", "line": "⟨110⟩", "glide_plane": "{111}", "defect": "Ni in place of Pt", "series": ["Substitutes for Pt, and its vacancy, at the 1/2⟨110⟩ 60° dislocation in Pt, by defect", "Ni in place of Pt at the dislocations of Pt, by dislocation", "Substitutional Ni at the 1/2⟨110⟩ 60° dislocation in fcc elements, by host"], "definition": "The defect's energy in the perfect crystal less that at its best place found at the core, each over the same cell without it, so that a positive value means attraction. The defect is defined by the atoms added and removed, and may take any shape.", "cell": "A periodic cell of 630 atoms, 8.3 Å long along the line, has two straight dislocations of opposite sign. Each lies 22 Å from the nearest other, and the cell was strained to cancel its mean normal stresses across the line, which leaves shear stresses of up to 0.9 GPa. Like dislocations repeat every 42 Å on a glide plane, which makes a split or spread core narrower than a lone one. One dislocation takes the defect.", "method": "Plane-wave PAW DFT in our DFT code, at 0 K, with no vibrations or spin–orbit coupling. Every run has a cutoff of 330 eV (the middle of its fade, and below the program's default for many elements), with our DFT code's larger frozen core for Pt, and Gaussian smearing of 0.25 eV. PBEsol relaxed the structures, at its own lattice. The values in r²SCAN and RPBE are single points on those, scaled to each one's own volume. Each supercell's energy follows our DFT code's search for lower electronic states, magnetic ones included. The reference is a perfect supercell of 243 atoms with the same length along the line. Forces are under 0.02 eV/Å, with the atoms over 11 Å across the line from the defect held, on a 1×1×2 k-mesh that is shifted by a quarter step. Half-shifted meshes of 2×2×8 and 3×3×8 in the two cells, run from the same moments with no new search, change PBEsol's binding by +0.00 eV, which is added to each method's value. They also decide between places within 0.08 eV.", "search": "At the core the learned potential PET-OMat made 37 relaxations, from unlike sites and from random leaps. DFT relaxed 5 structures: the lowest of those and some sites picked for their strain or bonding. The perfect crystal was searched likewise, with 1 in DFT.", "known_errors": "This kind of calculation narrowly missed its check against measurements. r²SCAN gave 9 of 13 bindings within a factor of 1.5 (median error 18%), while H in Al, N in Fe, O in Ta and Ag in Al were 36 to 70% too weak. Differences between like cases had 13 of 16 signs right, but a median error of 53%, where 50% was allowed. That covers only the hosts Al, Fe, Ni, Cu, Ag, Ta and W. In a test with embedded-atom potentials, this cell bound a vacancy 15% more strongly in Al and 26% more strongly in Cu than a cell over twice as wide. In 5 DFT repeats, a line at least half as long again changed the binding by 0.015 eV (3%) on average. In 11 random cases, a search twice as wide and from another seed changed none by over 0.03 eV (3%). On nine bindings in Al, Cu, Mo and W, eight of them in smaller cells, r²SCAN in VASP differed by 0.012 eV (2%) on average, and by at most 0.035 eV (9%). On 27 in Al, Nb and Ta it differed by 0.029 eV (4%) on average, and most for Fe, whose moments differed too: by 0.12 eV (14%) in Ta, and by 0.23 eV in Nb, where our DFT code found no binding. In 58 tests of r²SCAN, PBEsol and RPBE on small cells, these settings gave forces within 0.5% of those at 600 eV with the default cores.", "doubts": ["Some of these results are doubtful; see the notes after them."], "binding_energy_eV": {"PBEsol": 0.12, "r²SCAN": 0.05, "RPBE": 0.07}, "agreement": "All find attraction. They span 0.07 eV, or 87% of their mean size.", "by_place": {"about": "PBEsol's binding at each unlike place that it relaxed, on the relaxations' mesh, plus the finer meshes' change of the best place's binding. So the other rows can be 0.1 eV off.", "columns": ["x from the core's middle (Å)", "y", "the clean site's volume (% over the crystal's)", "nearest atoms", "binding (eV)"], "rows": [[0.3, -0.4, -1.1, "12 Pt at 2.52–3.03 Å", 0.12], [-2.0, -0.4, -1.8, "11 Pt at 2.55–2.78 Å", 0.12], [2.5, -0.4, -0.4, "11 Pt at 2.52–2.84 Å", 0.08], [-7.7, -11.7, -0.2, "12 Pt at 2.69–2.77 Å", 0.01, "between the dislocations"], [1.0, 2.0, 7.7, "12 Pt at 2.61–3.20 Å", -0.19]]}, "structures_in_PBEsol": {"about": "Of the main states. Atoms are given in Å from the guest, with z along the line, and at the core y normal to {111}. The crystal's nearest neighbours are 2.77 Å apart. A Löwdin charge depends on its basis, and suits only a comparison of the two places.", "clean_core": {"atoms_unlike_the_crystal's_by_common_neighbour_analysis_in_2.77_ang_of_line": {"hcp": 4, "other": 3}}, "at_the_core": {"ang_from_the_core's_middle": 0.5, "side": "the extra half-plane's (compressed)", "clean_site's_Voronoi_volume_percent_over_the_crystal's": -1.1, "nearest_atoms": "12 Pt at 2.52–3.03 Å", "ang_off_its_site": 0.04, "host_atoms_that_moved_over_0.3_bonds": 0, "Lowdin_charge_e": 0.36, "moment_added_to_the_cell_muB": 0.0, "atoms": ["Ni 0.00 0.00 0.00", "Pt 2.20 0.05 1.23", "Pt -2.19 0.00 -1.29", "Pt -2.21 -0.01 1.41", "Pt 0.65 2.27 -1.13", "Pt 2.23 0.04 -1.47", "Pt 0.78 -2.26 1.31", "Pt 0.00 0.03 -2.74", "Pt 0.00 0.03 2.74", "Pt -1.52 -2.30 -0.01", "Pt 0.78 -2.27 -1.44", "Pt 0.68 2.33 1.61", "Pt -1.96 2.31 0.10", "Pt 3.13 -2.23 -0.14", "Pt -1.54 -2.32 2.76", "Pt -1.54 -2.32 -2.78", "Pt -2.02 2.30 -2.67"]}, "in_the_perfect_crystal": {"nearest_atoms": "12 Pt at 2.73 Å", "ang_off_its_site": 0.01, "host_atoms_that_moved_over_0.3_bonds": 0, "Lowdin_charge_e": 0.4, "moment_added_to_the_cell_muB": 1.5, "guest's_Hirshfeld_moment_muB": 0.61, "atoms": ["Ni 0.00 0.00 0.00", "Pt -1.57 -2.23 0.00", "Pt 1.57 2.23 0.00", "Pt -2.36 0.00 -1.37", "Pt 2.36 0.00 1.37", "Pt -0.79 2.23 -1.37", "Pt 0.79 -2.23 1.37", "Pt 0.79 -2.23 -1.37", "Pt 2.36 0.00 -1.37", "Pt -0.79 2.23 1.37", "Pt 0.00 0.00 2.73", "Pt -2.36 0.00 1.37", "Pt 0.00 0.00 -2.73", "Pt 3.19 -2.26 0.00", "Pt -3.19 2.26 0.00", "Pt 1.60 2.26 -2.77", "Pt -1.60 -2.26 -2.77", "Pt -1.60 -2.26 2.77", "Pt 1.60 2.26 2.77"]}}, "notes_on_the_results": {"doubts": ["The defect's moment at the core is 3.0 μB in r²SCAN and 1.7 μB in RPBE, but its structure was relaxed with 0.0.", "The defect's moment in the perfect crystal is 4.8 μB in r²SCAN, but its structure was relaxed with 1.5."]}, "run_times": ["PBEsol relaxation of the host alone in the dipole's cell, with a search for lower electronic states, in our DFT code (630 atoms): 167 s on one H200.", "a search of a defect's sites and shapes, with the learned potential PET-OMat, 2 runs (243 to 630 atoms): 79 to 92 s each on 16 vCPUs (AMD EPYC).", "PBEsol relaxation of the defect in the dipole's cell, with a search for lower electronic states, in our DFT code, 5 runs (630 atoms): 191 to 295 s each on one H100.", "PBEsol single point of the host alone in the dipole's cell, on a finer mesh, in our DFT code (630 atoms): 90 s on one H200.", "PBEsol single point of the defect in the dipole's cell, on a finer mesh, in our DFT code, 3 runs (630 atoms): 180 to 189 s each on one H100.", "r²SCAN single point of the defect in the dipole's cell, with a search for lower electronic states, in our DFT code (630 atoms): 364 s on one H100.", "r²SCAN single point of the host alone in the dipole's cell, with a search for lower electronic states, in our DFT code (630 atoms): 267 s on one H100.", "RPBE single point of the defect in the dipole's cell, with a search for lower electronic states, in our DFT code (630 atoms): 146 s on one H100.", "RPBE single point of the host alone in the dipole's cell, with a search for lower electronic states, in our DFT code (630 atoms): 136 s on one H100.", "PBEsol relaxation of the host alone in the perfect supercell, with a search for lower electronic states, in our DFT code (243 atoms): 576 s on 16 vCPUs (AMD EPYC).", "PBEsol relaxation of the defect in the perfect supercell, with a search for lower electronic states, in our DFT code (243 atoms): 30 s on one H100.", "PBEsol single point of the host alone in the perfect supercell, on a finer mesh, in our DFT code (243 atoms): 25 s on one H200.", "PBEsol single point of the defect in the perfect supercell, on a finer mesh, in our DFT code (243 atoms): 60 s on one H100.", "r²SCAN single point of the defect in the perfect supercell, with a search for lower electronic states, in our DFT code (243 atoms): 54 s on one H100.", "r²SCAN single point of the host alone in the perfect supercell, with a search for lower electronic states, in our DFT code (243 atoms): 1,167 s on 16 vCPUs (AMD EPYC).", "RPBE single point of the defect in the perfect supercell, with a search for lower electronic states, in our DFT code (243 atoms): 21 s on one H100.", "RPBE single point of the host alone in the perfect supercell, with a search for lower electronic states, in our DFT code (243 atoms): 668 s on 16 vCPUs (AMD EPYC)."]}